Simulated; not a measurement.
{"property": "nucleation of a metal on a surface: a small cluster, flat against heaped", "metal": "Au", "atoms": 5, "substrate": "monolayer h-BN", "series": ["Au clusters on monolayer h-BN, by the number of atoms", "Clusters of 5 atoms on monolayer h-BN, by the metal", "Clusters of 5 Au atoms, by the substrate"], "slab": "It's one free-standing layer. Its cell has 50 atoms.", "method": "Plane-wave PAW DFT, with a dipole correction, a 2×2 k-mesh and 0.03 eV of Gaussian smearing, from which the energies are extrapolated to none. r²SCAN+rVV10 (cutoff 510 eV) chose the structures. PBEsol (510 eV) and rev-vdW-DF2 (510 eV) relaxed those again wherever they give a value, with no wider search. Each of these has its own lattice constant. In the DFT code each final energy had a search for lower electronic states with collinear spins, which doesn't try every magnetic order. There is no spin–orbit, zero-point or thermal term, and no vibrations were calculated. The free atom is in each method's lowest state, which needn't be the real atom's.", "search": "The learned potentials PET-MAD-S v1.6.0 and PET-OMat-S v1.0.0 (with D3) and a third one relaxed 470 random, grown and altered starts, and any that split or came within 4.3 Å of its periodic image was dropped. r²SCAN+rVV10 at 450 eV on a 1×1 k-mesh shifted off Γ began to relax 21 of their low structures, and went on with 8, of which 4 had the full settings. A potential also chose some of the relaxations' steps, but every structure here ends on DFT's own forces (at most 0.06 eV/Å, or 0.08 in the other relaxed methods).", "definitions": "A cluster is heaped if an atom sits on top of others, or stands over 1.2 Å above one and clearly further from the slab, so an upright one counts. Any other is called flat, and can be tilted, puckered or even three-dimensional. Either may be a saddle. One under which a bond of the slab has parted counts apart, as reacted. Reactions, alloying and defects weren't searched for. But for their difference, the energies are of the lower of flat and heaped, and a positive binding is a gain.", "known_errors": "This method missed our own marks against measurements. In r²SCAN+rVV10, dimers' binding on metals had a median error of 47% (0.09 eV; always guessing the measured median gives 34%), too strong in 6 of 14, with the right sign in 10 of 11 changes over 0.1 eV. Lone atoms' binding, nearly all on metals, had a median error of 26% (0.53 eV; always guessing the measured median gives 15%), too strong in 21 of 26, with the right sign in 48 of 62 changes over 0.1 eV. Whether the flat cluster of six is the lower gave the observed wetting in 50 of 59 pairs, and wrongly said 'wets' in 9 and 'does not wet' in 0, while guessing that metals alone are wetted gets 50. No nitride, silica or passivated face was among these. A search of twice the effort from another seed, on 25 random pairs of this sort, ended over 0.1 eV lower for 8 of 129 structures and as much higher for 1 (by at most 1.2 eV, or 11% of that one's binding against free atoms). It found 6 forms that the first hadn't, and missed 3. With a denser mesh (and a metal one layer thicker) or a wider sheet, the binding per atom of 12 clusters of four against free atoms moved by at most 0.09 eV (2%). Heaped less flat moved by at most 0.11 eV (10% of its mean size), but for one case whose new search missed the lowest heap, by 2.0 eV.", "energies_eV": {"heaped less flat, for the whole cluster (positive if flat is lower)": {"r²SCAN+rVV10": 0.09, "PBEsol": -0.18, "rev-vdW-DF2": 0.08}, "binding per atom, against lone adatoms": {"r²SCAN+rVV10": 1.56, "PBEsol": 1.65, "rev-vdW-DF2": 1.51}, "binding of the last atom, against a lone adatom": {"r²SCAN+rVV10": 1.67, "PBEsol": 1.64, "rev-vdW-DF2": 1.52}, "energy per atom over the bulk metal": {"r²SCAN+rVV10": 1.72, "PBEsol": 1.67, "rev-vdW-DF2": 1.48}, "binding per atom, against free atoms": {"r²SCAN+rVV10": 2.1, "PBEsol": 2.06, "rev-vdW-DF2": 1.89}, "binding against two clusters, of 3 and 2 atoms": {"r²SCAN+rVV10": 1.65, "PBEsol": 1.43, "rev-vdW-DF2": 1.42}}, "agreement_on_the_sign": {"heaped less flat, for the whole cluster (positive if flat is lower)": "the methods disagree", "binding per atom, against lone adatoms": "all 3 methods agree"}, "structures_in_r²SCAN+rVV10": {"surface_cell_ang": [[12.5, 0.0], [6.25, 10.82]], "flat": {"shape": "planar", "raised_atoms": 0, "distances_between_neighbours_ang": [2.59, 2.59, 2.63, 2.63, 2.64, 2.74, 2.74], "each_atom's_nearest_in_the_slab_ang": ["B 3.12, N 3.35, N 3.47, N 3.50", "B 3.11, N 3.41, N 3.41, N 3.47", "B 3.29", "B 3.05, N 3.23, N 3.44, N 3.47", "B 3.08, N 3.24, N 3.40"], "heights_over_the_clean_slab's_highest_atom_but_H_ang": [3.03, 3.03, 3.12, 2.98, 2.98], "largest_move_of_a_slab_atom_but_H_ang": 0.14, "bader_charge_e": -0.01, "atoms'_Hirshfeld_moments_muB": [0.2, 0.2, 0.2, 0.1, 0.1], "moment_of_the_cell_muB": 1.0, "highest_filled_and_lowest_empty_level_on_the_mesh_from_the_vacuum_eV": [-5.52, -4.91], "binding_within_the_cluster_lifted_off_and_frozen_eV": 9.44, "binding_of_that_frozen_cluster_to_the_slab_eV": 1.08, "distance_to_its_periodic_image_ang": 7.3, "atoms_from_its_middle_ang": ["Au -1.38 -1.35 0.00", "Au 1.27 -1.46 0.00", "Au 0.04 0.99 0.09", "Au 2.62 0.80 -0.05", "Au -2.55 1.01 -0.05"], "nearest_slab_atoms_ang": ["B 2.51 0.61 -3.09", "B -2.48 0.61 -3.10", "B 1.26 -1.55 -3.10", "B -1.24 -1.55 -3.11", "N 3.76 1.33 -3.02", "N -3.74 1.33 -3.04", "B 0.01 0.61 -3.17", "N -2.49 -0.83 -3.12", "N -1.24 1.33 -3.17", "N 1.26 -3.00 -3.04", "N 2.51 -0.83 -3.11", "N 1.26 1.33 -3.16", "N -1.24 -3.00 -3.05", "N 0.01 -0.83 -3.17"]}, "heaped": {"shape": "planar", "raised_atoms": 2, "distances_between_neighbours_ang": [2.59, 2.6, 2.63, 2.67, 2.67, 2.7, 2.71], "each_atom's_nearest_in_the_slab_ang": ["N 5.11", "B 2.93, N 3.12, N 3.20", "B 5.42", "B 3.18, N 3.19, N 3.60, B 3.61", "N 2.54, B 2.84, B 2.89"], "heights_over_the_clean_slab's_highest_atom_but_H_ang": [4.95, 2.77, 5.26, 3.07, 2.56], "largest_move_of_a_slab_atom_but_H_ang": 0.13, "bader_charge_e": -0.08, "atoms'_Hirshfeld_moments_muB": [0.2, 0.1, 0.3, 0.1, 0.1], "moment_of_the_cell_muB": 1.0, "highest_filled_and_lowest_empty_level_on_the_mesh_from_the_vacuum_eV": [-5.19, -4.56], "binding_within_the_cluster_lifted_off_and_frozen_eV": 9.42, "binding_of_that_frozen_cluster_to_the_slab_eV": 1.0, "distance_to_its_periodic_image_ang": 7.8, "atoms_from_its_middle_ang": ["Au -1.40 -0.48 1.23", "Au 0.11 0.05 -0.95", "Au 1.11 0.38 1.54", "Au 2.55 0.87 -0.65", "Au -2.36 -0.82 -1.16"], "nearest_slab_atoms_ang": ["N -2.84 -1.01 -3.65", "B -1.58 -1.74 -3.74", "B -2.84 0.45 -3.71", "B -0.34 0.44 -3.83", "N -0.34 -1.01 -3.85", "B -4.10 -1.73 -3.64", "B 2.16 0.43 -3.78", "N 3.41 1.16 -3.72", "N 0.91 1.16 -3.85", "N -1.59 1.16 -3.81"]}}, "lone_adatom": {"binding_against_the_free_atom_eV": {"r²SCAN+rVV10": 0.54, "PBEsol": 0.41, "rev-vdW-DF2": 0.38}, "in_r²SCAN+rVV10": {"each_atom's_nearest_in_the_slab_ang": ["N 2.39"], "heights_over_the_clean_slab's_highest_atom_but_H_ang": [2.45], "largest_move_of_a_slab_atom_but_H_ang": 0.07, "bader_charge_e": -0.11, "atoms'_Hirshfeld_moments_muB": [0.8], "moment_of_the_cell_muB": 1.0, "highest_filled_and_lowest_empty_level_on_the_mesh_from_the_vacuum_eV": [-5.45, -4.03]}}, "free_atom's_unpaired_electrons": {"r²SCAN+rVV10": 1.0, "PBEsol": 1.0, "rev-vdW-DF2": 1.0, "HSE06+D3(BJ)": 1.0}, "bulk_metal_cohesive_energy_eV": {"r²SCAN+rVV10": 3.82, "PBEsol": 3.73, "rev-vdW-DF2": 3.37}, "clean_slab_in_r²SCAN+rVV10": {"band_edges_from_the_vacuum_on_a_3x3_mesh_through_Gamma_eV": [-6.04, -0.84]}, "other_runs": "Those of the lone adatom, the clean slab and the other references are in this pair's record of two atoms, and each smaller cluster's in its own.", "run_times": ["relaxations with a learned potential, and not DFT, 5 runs (55 atoms): 1 to 9 s each on one shared H100.", "search for a cluster's structures on the learned potential PET-MAD-S v1.6.0 (55 atoms): 307 s on 8 vCPUs (AMD EPYC).", "search for a cluster's structures on the learned potential PET-OMat-S v1.0.0 (55 atoms): 314 s on 8 vCPUs (AMD EPYC).", "r²SCAN+rVV10 points of a first look at a cluster, in the DFT code, 7 runs (55 atoms): 35 to 40 s each on 8 vCPUs (AMD EPYC).", "r²SCAN+rVV10 points of a first look at a cluster (first steps chosen on PET-MAD-S v1.6.0, corrected to them), in the DFT code, 9 runs (55 atoms): 42 to 50 s each on 8 vCPUs (AMD EPYC).", "r²SCAN+rVV10 points of a first look at a cluster (first steps chosen on PET-OMat-S v1.0.0, corrected to them), in the DFT code, 5 runs (55 atoms): 40 to 48 s each on 8 vCPUs (AMD EPYC).", "r²SCAN+rVV10 points that relax a cluster (first steps chosen on PET-MAD-S v1.6.0, corrected to them), in the DFT code, 2 runs (55 atoms): 30 to 83 s each on 8 vCPUs (AMD EPYC).", "r²SCAN+rVV10 points that relax a cluster (first steps chosen on PET-OMat-S v1.0.0, corrected to them), in the DFT code, 2 runs (55 atoms): 23 to 58 s each on 8 vCPUs (AMD EPYC).", "r²SCAN+rVV10 points that relax a cluster, with the search for lower states (first steps chosen on PET-MAD-S v1.6.0, corrected to them), in the DFT code (55 atoms): 120 s on 16 vCPUs (AMD EPYC).", "r²SCAN+rVV10 points that relax a cluster, with the search for lower states, in the DFT code, 3 runs (55 atoms): 146 to 173 s each on 16 vCPUs (AMD EPYC).", "PBEsol points that relax a cluster, with the search for lower states (first steps chosen on PET-MAD-S v1.6.0, corrected to them), in the DFT code (55 atoms): 82 s on 16 vCPUs (AMD EPYC).", "rev-vdW-DF2 points that relax a cluster, with the search for lower states (first steps chosen on PET-MAD-S v1.6.0, corrected to them), in the DFT code (55 atoms): 121 s on 16 vCPUs (AMD EPYC).", "r²SCAN+rVV10 single points of a cluster lifted off its slab, with the search for lower states, in the DFT code, 2 runs (5 atoms): 76 to 85 s each on 8 vCPUs (AMD EPYC).", "PBEsol points that relax a cluster, with the search for lower states, in the DFT code (55 atoms): 82 s on 16 vCPUs (AMD EPYC).", "rev-vdW-DF2 points that relax a cluster, with the search for lower states, in the DFT code (55 atoms): 115 s on 16 vCPUs (AMD EPYC)."]}